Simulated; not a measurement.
{"film": "amorphous In–Ga–Zn oxide (In:Ga:Zn = 2:3:1)", "defect": "an oxygen vacancy", "series": "Oxygen vacancies in amorphous In–Ga–Zn oxide (In:Ga:Zn = 2:3:1), from site to site", "method": "Plane-wave PAW DFT in our DFT code, at the one k-point (¼, ¼, ¼) and at the film's own fixed lattice. r²SCAN found the structures, with the middle of a smooth cutoff at 330 eV in the searches and then at 540 eV. HSE06, DD-PBE0 and HISS are single points at those structures, at 510 eV. DD-PBE0 has 1/ε∞ = 0.282 of exact exchange, by the film's calculated ε∞, and HISS is a double range-separated hybrid. An even number of electrons was relaxed without spin, and then tested for a lower magnetic state in r²SCAN, but in the hybrids only at saddles with a narrow gap. \"HSE06, relaxed\" is no single point, but has each structure converged again in HSE06. At each charge DFT relaxed starting structures about the site, and for a full shell that stayed there a learned potential proposed more. The lowest form at the site was taken, which needn't be the lowest in the cell. Where hops were searched, it then settled, step by step, into any lower minimum that it reaches with its electrons kept, either over less than 0.2 eV or, if that minimum is no hop away, by a way no higher than its lowest hop. Values are for the settled form unless they say otherwise. A vacancy lies at that O site of the perfect film which is left over when all O are matched to those by the least movement, so it can move while trapped electrons stay on some of the same metals. An ionised one often settles at another site, and its main level then includes that move. Annealing, which wasn't done, would let an ionised one find lower sites and the glass close up further about it, and so raise its levels. A hop moves an O or H by over 1.5 Å to another site, or changes what an H is bonded to. It keeps any trapped electrons at every minimum and saddle on its way, and in r²SCAN has a barrier back of at least 0.15 eV. Its barrier is r²SCAN's highest saddle over the start, with no zero-point energy or correction for images. Where it has several, those within 0.1 eV of that one were tested too, and some lower ones, as where its prefactor is large. Its rate adds the waiting time over any of them that lengthens the wait by a quarter or more in some method. An untested one may still be the slowest. A rate is along that one way, and counts no time in any minimum but the start. A hop's end may fall further. A single hop may be undone, so these aren't the activation energies of diffusion. Climbing-image nudged elastic bands (NEBs) ran towards the likeliest neighbouring minima. A saddle was sought at each hump, and any that converged was relaxed down both sides, until saddles, or NEBs with no hump, joined the two ends, or a few rounds had run. The lowest hops found are given, with each sort of end in turn. Rates are from harmonic transition-state theory with quantum modes and no thermal expansion, times Skodje and Truhlar's tunnelling factor for a parabolic barrier. A prefactor is one saddle's rate divided by exp(−barrier/kT), so it includes the zero-point energy, which the barrier leaves out. Every method's rate has r²SCAN's prefactor, in which any other mode within 15 cm⁻¹ of zero counts as 15. The modes are the whole cell's, at the lower cutoff. Structures and charges are r²SCAN's. In, Ga and Zn count as bonded to O within 2.65, 2.35 and 2.5 Å, and to H within 2.45, 2.2 and 2.25. A bond to O is broken or made if it passes that by 0.15 Å on both sides. Coordinates are in Å from the O, the vacant site, the H or the middle of two H.", "film's_making": "The film is modelled by 8 cubic, periodic and stoichiometric cells of 174 atoms, with no surface and no hydrogen of their own. A learned potential cooled each from a melt, at 10 K/ps from 1,900 to 700 K, at no pressure. r²SCAN relaxed the cells to zero pressure, though a cube keeps a shear stress of about 1 GPa, and aged them: it put a vacancy (neutral, and +2) or a proton at each O, or a hydride beside each metal atom, relaxed, undid that and relaxed again, and kept any form that was over 0.04 eV lower with no O–O or metal–metal bond. A wider search can still find lower ones. A sputtered or ALD film isn't made so, and its structure may differ.", "known_errors": "At 34 sites r²SCAN's search was repeated with twice the effort and another seed. Of their 50 lowest barriers, 37 stayed within 0.05 eV. The rest moved by a median of 24%, and three several-fold, mostly as the defect began in another form. At the full cutoff and with opposite finite differences, 12 hops' r²SCAN prefactors moved by 0.08 of a decade (root mean square; 20%), but the harmonic approximation itself wasn't tested. Converged again in cells eight times as large, in r²SCAN at the lower cutoff, 61 barriers moved by 0.10 eV (root mean square; 12% of their mean), and most where the defect rearranges the film widely. Nine more had saddles whose filled level lay over r²SCAN's conduction edge or within 0.3 eV of it, and at least four of those ionised. Even with their electrons kept at the defect, the nine fell by 25% on average (17% in HSE06 at those structures), and two by over 75%. At the same structures, 31 r²SCAN barriers differed in VASP by 0.05 eV (root mean square; 6%). Against the RPA at the same structures, 36 barriers of defects with H were on average 12% lower in r²SCAN, and 7 to 8% in HSE06 and DD-PBE0, while HISS's scattered by 12%. For 24 of bare vacancies, the root mean square difference was 5% in HSE06 and DD-PBE0, 10% in r²SCAN and 14% in HISS. ", "lab_check": "We found no measured barrier or rate that is known to be this defect's, so these values are unchecked. Models of films' anneals and transistors' drift that were built on like calculations have missed their tests against measurements.", "cell": {"atoms": "In24 Ga36 Zn12 O102", "side_Å": 13.03, "film's_density_g/cm³": 5.81}, "site": "cell 1, site 162 (InGa2), an O that was chosen at random, apart from its cell's others", "charges": [{"charge": "+2", "start": {"vacant_O_site_in_the_perfect_film": {"its_metals_(and_how_many_O_each_has)": "Ga at 1.83 Å (4 O), Ga at 1.87 Å (4 O), In at 2.16 Å (6 O)", "Bader_charge_e": -1.34, "electron's_potential_energy_over_the_mean_at_O_eV": -0.16}}, "search": "12 relaxations at neighbouring places, 35 NEBs and 38 saddles", "hops": [{"hop": "the vacancy moves", "saddles_on_the_way": 2, "at_the_highest": "a rearrangement on the way", "film's_change": {"furthest_move": "O by 1.82 Å", "move_over_0.5_Å": "5 O and 2 Ga", "bonds_broken": "3 Ga–O", "bonds_made": "2 In–O and 3 Ga–O"}, "saddle": {"its_unstable_mode_moves_most": "Ga", "moving_O's_metals": "Ga at 1.82 Å (4 O), In at 2.16 Å (6 O), In at 2.45 Å (6 O)", "atoms_within_3.5_Å_of_the_moving_O_xyz": "O 0.00 0.00 0.00; Ga -0.37 1.78 0.13; In -0.05 -1.25 -1.76; In -0.73 -1.87 1.39; O 0.06 -2.71 -0.27; Ga 2.68 0.30 -0.52; O 1.96 -0.60 -1.88; O 0.67 2.34 1.63; O 0.81 2.70 -0.98; O -2.54 -0.87 1.44; Zn 0.82 0.87 2.84; O -0.35 -0.66 3.09; O -2.02 2.39 0.64; O -2.04 -1.54 -2.32", "imaginary_wavenumber_cm⁻¹": 110}, "end": {"metals_about_the_emptied_site": "InGa2Zn"}, "end_over_the_start_eV": {"r²SCAN": -0.44, "HSE06": -0.4, "DD-PBE0": -0.4, "HISS": -0.39}, "barrier_eV": {"r²SCAN": 0.41, "HSE06": 0.45, "DD-PBE0": 0.45, "HISS": 0.45, "HSE06, relaxed": 0.48}, "barrier's_range_across_methods": {"eV": 0.07, "percent_of_their_mean": 15}, "zero-point_change_eV": -0.01, "rates": {"100 °C": {"prefactor_THz": 4.0, "log10_of_the_rate_per_second": {"r²SCAN": 7.1, "HSE06": 6.6, "DD-PBE0": 6.6, "HISS": 6.6, "HSE06, relaxed": 6.2}, "range_in_decades": 0.9}, "250 °C": {"prefactor_THz": 4.0, "log10_of_the_rate_per_second": {"r²SCAN": 8.7, "HSE06": 8.3, "DD-PBE0": 8.3, "HISS": 8.3, "HSE06, relaxed": 8.0}, "range_in_decades": 0.6}, "400 °C": {"prefactor_THz": 4.0, "log10_of_the_rate_per_second": {"r²SCAN": 9.5, "HSE06": 9.3, "DD-PBE0": 9.3, "HISS": 9.3, "HSE06, relaxed": 9.0}, "range_in_decades": 0.5}}, "notes": ["At the end, relaxing in HSE06 led to another structure, with a move of 0.6 Å, so that has no value."]}, {"hop": "the vacancy moves", "saddles_on_the_way": 1, "film's_change": {"furthest_move": "O by 2.25 Å", "move_over_0.5_Å": "3 O and 2 Ga", "bonds_broken": "1 In–O and 5 Ga–O", "bonds_made": "3 In–O, 4 Ga–O and 1 Zn–O"}, "saddle": {"its_unstable_mode_moves_most": "O", "moving_O's_metals": "Ga at 1.93 Å (6 O), In at 2.08 Å (6 O), Ga at 2.16 Å (5 O)", "atoms_within_3.5_Å_of_the_moving_O_xyz": "O 0.00 0.00 0.00; Ga -0.58 1.56 -0.98; In 0.24 -1.36 1.56; Ga 2.11 0.45 -0.08; Ga 0.54 -1.21 -2.17; Ga -2.47 0.05 0.62; O 1.38 2.06 -0.70; O -1.87 -1.61 1.00; O -0.76 0.07 -2.60; O 2.20 -0.91 -1.36; O 2.26 -0.65 1.45; O -2.53 1.14 -0.81; O -0.95 2.87 0.38; O 0.52 0.08 3.37; O -0.63 -2.70 -2.03", "imaginary_wavenumber_cm⁻¹": 121}, "end": {"metals_about_the_emptied_site": "InGa3"}, "end_over_the_start_eV": {"r²SCAN": -0.67, "HSE06": -0.57, "DD-PBE0": -0.55, "HISS": -0.52, "HSE06, relaxed": -0.54}, "barrier_eV": {"r²SCAN": 0.47, "HSE06": 0.56, "DD-PBE0": 0.59, "HISS": 0.71, "HSE06, relaxed": 0.59}, "barrier's_range_across_methods": {"eV": 0.23, "percent_of_their_mean": 40}, "zero-point_change_eV": -0.06, "rates": {"100 °C": {"prefactor_THz": 33.0, "log10_of_the_rate_per_second": {"r²SCAN": 7.1, "HSE06": 6.0, "DD-PBE0": 5.6, "HISS": 4.0, "HSE06, relaxed": 5.6}, "range_in_decades": 3.2}, "250 °C": {"prefactor_THz": 27.0, "log10_of_the_rate_per_second": {"r²SCAN": 8.9, "HSE06": 8.0, "DD-PBE0": 7.8, "HISS": 6.6, "HSE06, relaxed": 7.8}, "range_in_decades": 2.3}, "400 °C": {"prefactor_THz": 24.0, "log10_of_the_rate_per_second": {"r²SCAN": 9.8, "HSE06": 9.2, "DD-PBE0": 9.0, "HISS": 8.1, "HSE06, relaxed": 9.0}, "range_in_decades": 1.8}}}, {"hop": "the vacancy moves", "saddles_on_the_way": 2, "at_the_highest": "a rearrangement on the way", "film's_change": {"furthest_move": "O by 2.43 Å", "move_over_0.5_Å": "6 O and 1 Ga", "bonds_broken": "2 In–O and 4 Ga–O", "bonds_made": "5 In–O, 4 Ga–O and 1 Zn–O"}, "saddle": {"its_unstable_mode_moves_most": "O", "moving_O's_metals": "Ga at 2.01 Å (6 O), In at 2.16 Å (5 O), Ga at 2.35 Å (6 O)", "atoms_within_3.5_Å_of_the_moving_O_xyz": "O 0.00 0.00 0.00; Ga 0.54 -1.00 -1.66; In -1.66 1.36 -0.20; Ga 2.07 1.12 -0.05; Ga -1.29 -2.00 0.13; O -1.43 -1.39 -1.55; O 2.11 0.41 1.73; O 2.49 -0.38 -1.22; Ga 0.97 -0.54 2.83; O 1.34 -2.65 -0.95; O 0.70 0.14 -3.16; O -1.04 2.63 -1.74; O -2.43 -1.77 1.49; O 1.48 2.97 0.56; O -2.82 0.93 1.69; O 2.04 2.09 -1.82; O -0.70 -0.04 3.38", "imaginary_wavenumber_cm⁻¹": 161}, "end": {"metals_about_the_emptied_site": "InGa2"}, "end_over_the_start_eV": {"r²SCAN": -0.11, "HSE06": -0.04, "DD-PBE0": -0.03, "HISS": 0.01, "HSE06, relaxed": 0.0}, "barrier_eV": {"r²SCAN": 0.69, "HSE06": 0.8, "DD-PBE0": 0.84, "HISS": 1.01, "HSE06, relaxed": 0.83}, "barrier's_range_across_methods": {"eV": 0.32, "percent_of_their_mean": 38}, "zero-point_change_eV": -0.07, "rates": {"100 °C": {"prefactor_THz": 40.0, "log10_of_the_rate_per_second": {"r²SCAN": 4.2, "HSE06": 2.8, "DD-PBE0": 2.3, "HISS": -0.1, "HSE06, relaxed": 2.4}, "range_in_decades": 4.3}, "250 °C": {"prefactor_THz": 30.0, "log10_of_the_rate_per_second": {"r²SCAN": 6.8, "HSE06": 5.8, "DD-PBE0": 5.4, "HISS": 3.7, "HSE06, relaxed": 5.5}, "range_in_decades": 3.1}, "400 °C": {"prefactor_THz": 27.0, "log10_of_the_rate_per_second": {"r²SCAN": 8.2, "HSE06": 7.5, "DD-PBE0": 7.2, "HISS": 5.8, "HSE06, relaxed": 7.2}, "range_in_decades": 2.4}}}]}, {"charge": "0", "start": {"vacant_O_site_in_the_perfect_film": {"its_metals_(and_how_many_O_each_has)": "Ga at 1.83 Å (4 O), Ga at 1.87 Å (4 O), In at 2.16 Å (6 O)", "Bader_charge_e": -1.34, "electron's_potential_energy_over_the_mean_at_O_eV": -0.16}, "trapped_electrons": {"of_the_highest_filled_level": "Ga with 3 O has 21% (and gains 0.73 e), Ga with 3 O has 15% (and gains 0.50 e)", "closest_of_those_metals": "Ga–Ga at 2.59 Å, against 3.42 in the perfect film"}}, "search": "13 relaxations at neighbouring places, 18 NEBs and 20 saddles", "ionising": "It can give electrons to the conduction band. In r²SCAN the lowest such way found has its top 0.99 eV over the start. That is only an upper bound, and has no rate, since the band lies well over its true edge at this k-point. That way is lower than any hop that was found at this charge, so in r²SCAN it would probably ionise first.", "hops": [{"hop": "the vacancy moves", "saddles_on_the_way": 2, "film's_change": {"furthest_move": "O by 3.63 Å", "move_over_0.5_Å": "2 O", "bonds_broken": "4 In–O and 1 Ga–O", "bonds_made": "1 In–O, 2 Ga–O and 1 Zn–O"}, "saddle": {"its_unstable_mode_moves_most": "O", "moving_O's_metals": "Ga at 1.92 Å (4 O), In at 2.13 Å (6 O)", "atoms_within_3.5_Å_of_the_moving_O_xyz": "O 0.00 0.00 0.00; Ga 1.03 1.61 -0.14; In 1.02 -1.32 1.31; Ga -0.78 0.68 -2.26; O 2.38 0.63 0.89; In 1.52 -0.98 -1.94; O -2.29 1.04 -1.27; O -0.28 2.77 0.65; O -0.46 -1.13 -2.65; O 1.84 -2.25 -0.32; Ga -2.01 2.23 0.13; O 0.84 -0.19 3.11; In -2.37 -2.02 1.41; O -0.57 -3.09 1.49", "imaginary_wavenumber_cm⁻¹": 160}, "end": {"trapped_electrons": {"of_the_highest_filled_level": "In with 4 O has 22% (and gains 0.66 e), In with 5 O has 14% (and gains 0.39 e)", "closest_of_those_metals": "In–In at 2.88 Å, against 3.29 in the perfect film"}, "metals_about_the_emptied_site": "In3"}, "end_over_the_start_eV": {"r²SCAN": -0.47, "HSE06": -0.52, "DD-PBE0": -0.53, "HISS": -0.56, "HSE06, relaxed": -0.52}, "barrier_eV": {"r²SCAN": 1.81, "HSE06": 1.96, "DD-PBE0": 2.07, "HISS": 2.37, "HSE06, relaxed": 1.95}, "barrier's_range_across_methods": {"eV": 0.56, "percent_of_their_mean": 28}, "zero-point_change_eV": -0.07, "rates": {"100 °C": {"prefactor_THz": 3900.0, "log10_of_the_rate_per_second": {"HSE06": -10.8, "DD-PBE0": -12.3, "HISS": -16.4, "HSE06, relaxed": -10.7}, "range_in_decades": 5.7}, "250 °C": {"prefactor_THz": 3200.0, "log10_of_the_rate_per_second": {"HSE06": -3.3, "DD-PBE0": -4.4, "HISS": -7.3, "HSE06, relaxed": -3.3}, "range_in_decades": 4.0}, "400 °C": {"prefactor_THz": 3000.0, "log10_of_the_rate_per_second": {"HSE06": 0.8, "DD-PBE0": 0.0, "HISS": -2.3, "HSE06, relaxed": 0.9}, "range_in_decades": 3.1}}, "notes": ["At the saddle, in r²SCAN, the highest filled level lies over the conduction edge or within 0.3 eV of it, so in a larger cell the band may take its electrons.", "Its prefactor is unusually large, as the modes are much softer at the saddle. The harmonic rate may be too high, or another of its saddles may limit it."]}]}], "note_on_the_runs": "A run of rough relaxations has up to four, with the time of all and the steps of the longest.", "run_times": ["rough r²SCAN relaxations of a search, in our DFT code, 7 runs (173 atoms): 47 to 374 s each on 8 vCPUs (AMD EPYC).", "rough r²SCAN bands, with their saddles and descents, in our DFT code, 53 runs (173 atoms): 137 to 2,093 s each on 8 vCPUs (AMD EPYC, Intel Xeon).", "r²SCAN saddle search and single point, in our DFT code, 5 runs (173 atoms): 218 to 596 s each on 8 vCPUs (AMD EPYC, Intel Xeon).", "single points in HSE06, DD-PBE0, HISS, with the search for lower states, in our DFT code, 2 runs (173 atoms): 39 to 110 s each on one H100.", "HSE06 saddle search and single point, in our DFT code, 2 runs (173 atoms): 35 s each on one H100.", "r²SCAN relaxation and single point, in our DFT code, 4 runs (173 atoms): 190 to 390 s each on 8 vCPUs (AMD EPYC, Intel Xeon).", "single points in HSE06, DD-PBE0, HISS, with the search for lower states, in our DFT code, 6 runs (173 atoms): 716 to 2,123 s each on 16 vCPUs (AMD EPYC, Intel Xeon).", "HSE06 relaxation and single point, in our DFT code, 4 runs (173 atoms): 398 to 1,485 s each on 16 vCPUs (AMD EPYC, Intel Xeon).", "the whole cell's rough r²SCAN force constants, by finite differences, in our DFT code, 7 runs (173 atoms): 174 to 216 s each on one H100.", "HSE06 saddle search and single point, in our DFT code, 2 runs (173 atoms): 1,009 to 1,089 s each on 16 vCPUs (Intel Xeon).", "single points in r²SCAN, HSE06, DD-PBE0, HISS, with the search for lower states, in our DFT code, 2 runs (173 atoms): 41 s each on one H100."]}